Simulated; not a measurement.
{"reaction": "ScCl3 + BH3 → ScHCl2 + BH2Cl", "what": "Exchange of ligands in the gas: Cl on Sc changes places with H on the B of BH3.", "about": "One reaction of two uncharged molecules in the gas. The first is a precursor for atomic layer or chemical vapour deposition, a fragment of one or the product of its earlier exchanges, and the other a co-reactant, etchant, by-product or radical that it may meet. Such reactions run where doses overlap, and are only analogues of those on a surface. The reaction was listed by rule, so the same pair may react faster in another way, and its molecules may never have been made. Each is taken as a monomer, though some, such as BH3 and many of Al's, dimerise. Formulas show which atoms are joined, and no multiple bonds.", "method": {"program": "PySCF 2.15.1, in Gaussian basis sets with density fitting. Elements beyond Kr have scalar-relativistic core potentials, and lighter ones no relativity.", "search": "The learned potential OrbMol-v2 searched each molecule's shapes, conformers and spins. It sought the path from random guesses with the bonds half made, and by drawing the free molecules together, and followed each saddle down on both sides. Isomers of one complex are taken to interconvert freely.", "structures": "The lowest few forms of each molecule and the lowest path's saddles were relaxed in ωB97X-D3(BJ), in def2-TZVP with def2-SVP on C and H. So were that path's intermediates, and the reactants' complex and the deepest one where the potential binds them by over 34 kJ/mol, in one whole spin. That functional also gave the harmonic vibrations (by finite differences), the dipoles, the Mayer bond orders and the Hirshfeld charges, whose free atoms are spherical, spin-restricted Hartree–Fock ones.", "energies": "Single points on those structures in def2-TZVPD, with no counterpoise correction. ωB97M-V is the main method, and each molecule has the spin that is lowest in it. Open shells are unrestricted, and so is a singlet saddle, pair's complex or molecule with a partly filled d shell, where ωB97X-D3(BJ) finds that lower. Those states were tested for stability only in that functional, from which the others start. The d⁰ molecules of Cr, Ru and Os were tested too, unless a doubt says otherwise, but are taken as open shells only where all four functionals prefer that by 8 kJ/mol or more, since exact exchange favours it. Other singlet molecules are restricted and untested. r²SCAN has no exact exchange, and usually puts barriers too low. Spin–orbit coupling is left out, but for the levels of free O, OH and halogen atoms, which are from separate first-order PBE0 runs in our DFT code.", "CCSD(T)": "On restricted Hartree–Fock orbitals with a frozen core, in def2-TZVPP, plus MP2's change on going to def2-QZVPP. It isn't extrapolated to a complete basis. Transition metals' outer s and p shells, and the d shells of Ga to Br and In to I, are correlated in these valence bases with no counterpoise correction, which overbinds their saddles and complexes (by up to 26 kJ/mol, or 39%, in a few tests in MP2).", "thermal_terms": "Ideal gases at 1 bar, of rigid rotors with unscaled harmonic vibrations, each in one conformer. The entropy of modes under about 100 cm⁻¹ is damped by Grimme's formula. All the methods share these terms.", "rates": "Transition-state theory from the free reactants over each saddle, with Eckart's tunnelling. That is in series with their meeting, as hard spheres 5 Å across, and with the products' parting, by detailed balance with such a meeting (or for a single product, with its falling apart at kT/h). They're forward rates, in the limit of high pressure, with any complex in a steady state. An error of 10 kJ/mol changes one eightfold at 300 °C. The shared entropies' error can be tenfold too, and isn't in the spread."}, "known_errors": ["Against measurements on small molecules, ωB97M-V missed three of our five marks. Its reaction enthalpies are off by 7 kJ/mol on average (8%) in 27 cases with no transition metal, which passed, and by 20 (24%) in 14 with one, which missed. Its 16 rates of abstraction are off threefold on average, which passed. Its 12 other rates are off twentyfold, and their changes between like cases by 106%, which missed. The worst are its only two of transition metals: Ti(NMe2)4 with NH3 is ten million times too slow, for no known reason, and Fe(CO)4 with H2, which changes spin, 20,000 times too fast. Its 20 activation energies are off by 7 kJ/mol (42%), which missed. In that order CCSD(T), which lacks that Ti case, is off by 6%, 16%, elevenfold, eightfold and 21%. Four more cases have no calculated rate. Nearly all the rates are of silanes and germanes, and none is of Mo, W, Ru, Rh or Ir, nor of an exchange between centres, a silylation, an addition to an oxo or a transfer of O.", "In 47 random cases with a rate, most of them small, a separate search from other random starts gave one over ten times higher in 1 (2%), by 300,000 times, and over ten times lower in 2.", "DFT refines only the potential's lowest saddle for a stage, unless that fails. "], "molecules": {"ScCl3": {"spin": "singlet", "reacting_bonds": ["Sc–Cl 2.27 Å, order 1.09"], "charges_e": ["Sc +0.70"], "dipole_D": 0.01, "symmetry_number": 6}, "BH3": {"spin": "singlet", "reacting_bonds": ["B–H 1.20 Å, order 0.98"], "charges_e": ["B +0.18"], "dipole_D": 0.0, "symmetry_number": 6}, "ScHCl2": {"spin": "singlet", "reacting_bonds": ["Sc–H 1.79 Å, order 0.96"], "charges_e": ["Sc +0.71"], "dipole_D": 0.46, "symmetry_number": 2}, "BH2Cl": {"spin": "singlet", "reacting_bonds": ["B–Cl 1.74 Å, order 1.32"], "charges_e": ["B +0.17"], "dipole_D": 0.64, "symmetry_number": 2}}, "reaction_enthalpy_at_298_K_kJ_mol": {"ωB97M-V": 115.5, "PW6B95-D3(BJ)": 120.3, "PBE0-D3(BJ)": 119.2, "r²SCAN-D4": 126.0, "CCSD(T)": 126.6, "range": "11.1 kJ/mol, 9% of their mean size", "signs": "agree"}, "of_which_zero_point_kJ_mol": -3.4, "reaction_entropy_at_298_K_J_mol_K": 25.3, "ωB97M-V_reaction_free_energy_at_1_bar_kJ_mol": {"100 °C": 105.7, "200 °C": 102.7, "300 °C": 99.5, "400 °C": 96.2}, "paths": [{"whole_spin": "singlet", "tries": 64, "path": "The lowest found. A lower one may exist.", "stages": [{"no_barrier": "On the potential the free reactants can fall together into an intermediate with both the old and the new bonds with no barrier. ωB97X-D3(BJ) single points at 26 places on that approach, from +1 to -133 kJ/mol over those molecules in their lowest spins, show none over 4 kJ/mol, though one between two of them wouldn't show, and that functional and basis tend to bind more than ωB97M-V does."}, {"no_barrier": "On the potential the free products can fall together into an intermediate with both the old and the new bonds with no barrier. ωB97X-D3(BJ) single points at 27 places on that approach, from +0 to -267 kJ/mol over those molecules in their lowest spins, show none over 4 kJ/mol, though one between two of them wouldn't show, and that functional and basis tend to bind more than ωB97M-V does."}], "lowest_complexes_found": [{"what": "an intermediate with both the old and the new bonds", "enthalpy_over_the_free_reactants_at_298_K_kJ_mol": {"ωB97M-V": -112.1, "PW6B95-D3(BJ)": -122.4, "PBE0-D3(BJ)": -127.5, "r²SCAN-D4": -123.8, "range": "15.4 kJ/mol, 13% of their mean size", "signs": "agree"}, "entropy_at_298_K_J_mol_K": -142.4, "parting": ["Sc–Cl 2.43 Å, order 0.60", "B–H 1.24 Å, order 0.78"], "forming": ["Sc–H 2.15 Å, order 0.20", "B–Cl 1.98 Å, order 0.74"], "other_bonds_between_the_two": ["Sc–B 2.35 Å, order 0.34", "Sc–H 2.16 Å, order 0.20"], "charge_on_the_first_reactants_atoms_e": 0.12}]}], "rates": {"no_saddle": "The methods enter only by the reaction's free energy, so their agreement says nothing of the rate's error.", "°C": [100, 200, 300, 400], "log10_rate_constant_cm3_per_molecule_and_s": {"ωB97M-V": [-24.2, -20.7, -18.4, -16.8], "PW6B95-D3(BJ)": [-24.9, -21.2, -18.8, -17.1], "PBE0-D3(BJ)": [-24.7, -21.1, -18.7, -17.0], "r²SCAN-D4": [-25.7, -21.9, -19.3, -17.6], "CCSD(T)": [-25.8, -21.9, -19.4, -17.6], "range": [1.6, 1.2, 1.0, 0.8]}, "ωB97M-V_log10_chance_per_collision": [-15.0, -11.5, -9.3, -7.7], "ωB97M-V_limited_at_300_°C_by": "the products' parting, so this is only a ceiling, and the need to line up can make the real rate far lower"}, "run_times": ["search over shapes, conformers and spins, with the learned potential OrbMol-v2, 4 runs (4 atoms): 12 to 13 s each on 4 vCPUs (AMD EPYC).", "ωB97X-D3(BJ) relaxations and vibrations, and single points in four functionals, in PySCF (4 atoms): 77 s on 8 vCPUs (AMD EPYC).", "ωB97X-D3(BJ) relaxations and vibrations, and single points in four functionals, in PySCF, 3 runs (4 atoms): 14 to 59 s each on 4 vCPUs (AMD EPYC).", "search for a reaction's path, with the learned potential OrbMol-v2 (8 atoms): 94 s on 16 vCPUs (AMD EPYC).", "ωB97X-D3(BJ) single points along a path, in PySCF, 2 runs (8 atoms): 170 to 183 s each on 8 vCPUs (AMD EPYC, Intel Xeon).", "ωB97X-D3(BJ) relaxation of a complex, its vibrations, and single points in four functionals, in PySCF (8 atoms): 396 s on 8 vCPUs (AMD EPYC).", "CCSD(T) in a triple-zeta basis, and MP2 in that and a quadruple-zeta one, in PySCF (4 atoms): 182 s on 8 vCPUs (AMD EPYC).", "CCSD(T) in a triple-zeta basis, and MP2 in that and a quadruple-zeta one, in PySCF, 3 runs (4 atoms): 5 to 91 s each on 4 vCPUs (AMD EPYC)."]}